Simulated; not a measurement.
{"material": "amorphous Si₄₆Y₃₇Al₁₁La₆ oxide", "family": "silicate, aluminate and oxynitride glasses", "design": {"Al": 11, "Mg": 0, "Sr": 0, "La": 6, "Y": 37, "Sc": 0, "Ta": 0, "Ti": 0, "nitrogen": 0}, "nominal_atomic_percent": {"Si": 16.85, "Y": 13.55, "Al": 4.03, "La": 2.2, "O": 63.37}, "method": "One small cell of this glass, which a learned potential quenched from the melt. r²SCAN in the DFT code relaxed the atoms without spin, in a cell whose volume the potential had set, and HSE06 was run on the result. A gap lies between a cell's highest filled and lowest empty levels at Γ, so tail and defect states count. The formation energy is from the elements' crystals and O₂ and N₂ molecules, with no correction. The quench is many orders of magnitude faster than any real melt's, and the glass has no hydrogen or pores, so a deposited film may be denser or lighter. This composition may crystallise or unmix when it is really melted.", "check_against_measurements": "None of these values has been checked against measurements.", "atoms_in_the_cell": {"Al": 3, "La": 2, "O": 52, "Si": 14, "Y": 11}, "shows_crystalline_order": false, "formation_energy_ev_per_atom": -3.336, "r2scan_gap_ev": 4.64, "hse06_gap_ev": 5.787, "relaxation": {"converged": true, "steps": 6, "energy_change_ev": -0.07, "largest_force_left_ev_per_angstrom": 0.039}, "structure_from_the_learned_potential": {"cubic_cell_side_angstrom": 10.391, "positions_angstrom": {"Al": [[1.598, 3.645, 9.373], [10.085, 1.435, 8.733], [3.231, 3.345, 6.502]], "La": [[3.539, 7.439, 8.277], [5.252, 5.33, 3.448]], "O": [[8.19, 8.59, 1.405], [3.189, 4.069, 9.975], [1.587, 6.878, 0.44], [7.104, 9.835, 7.26], [10.368, 4.472, 2.516], [7.99, 4.256, 1.664], [5.956, 2.875, 3.748], [9.961, 7.521, 9.027], [6.675, 7.101, 2.74], [10.389, 0.564, 4.37], [6.516, 0.321, 0.584], [1.419, 8.312, 4.503], [1.282, 1.893, 9.442], [3.084, 1.615, 6.304], [8.07, 7.245, 7.223], [8.35, 8.779, 4.288], [7.199, 1.96, 5.974], [4.502, 5.673, 7.128], [8.183, 6.049, 9.794], [10.235, 8.983, 6.81], [0.216, 4.493, 9.923], [3.962, 0.896, 1.395], [5.9, 7.937, 5.957], [3.779, 9.287, 6.607], [1.813, 4.02, 7.49], [10.203, 1.225, 7.022], [0.761, 5.27, 5.27], [8.698, 1.998, 9.65], [3.103, 6.195, 2.548], [4.394, 0.55, 9.256], [4.846, 3.165, 7.263], [8.446, 3.652, 4.26], [5.435, 2.687, 0.126], [5.519, 5.146, 0.665], [3.896, 3.679, 2.139], [3.457, 3.901, 4.849], [4.069, 8.171, 4.13], [2.729, 0.013, 4.001], [9.86, 10.087, 9.318], [6.407, 4.545, 5.604], [4.148, 7.556, 0.35], [5.353, 0.082, 4.947], [9.753, 5.363, 7.452], [9.382, 6.885, 3.004], [9.341, 2.025, 2.446], [1.628, 2.303, 3.166], [5.992, 7.882, 8.693], [1.607, 6.71, 7.245], [0.544, 0.315, 1.641], [1.766, 9.229, 8.693], [6.846, 4.645, 8.173], [2.543, 8.711, 2.002]], "Si": [[0.398, 1.268, 2.962], [0.926, 5.312, 6.892], [4.409, 3.939, 0.614], [2.64, 8.853, 3.625], [5.674, 4.594, 7.113], [7.027, 3.151, 4.918], [0.191, 8.903, 8.42], [4.805, 9.001, 5.338], [8.103, 7.91, 2.909], [9.008, 3.636, 2.725], [2.872, 7.228, 1.307], [5.131, 1.033, 0.247], [8.915, 6.424, 8.368], [6.763, 8.252, 7.325]], "Y": [[1.902, 4.5, 3.46], [6.361, 7.247, 0.411], [2.218, 0.149, 0.158], [8.631, 0.257, 5.779], [8.663, 0.311, 0.783], [10.05, 7.341, 5.117], [7.497, 3.779, 9.993], [1.595, 0.071, 6.009], [10.048, 6.04, 0.868], [3.956, 1.797, 3.554], [5.159, 0.932, 7.111]]}}, "structure_relaxed_by_dft": {"cubic_cell_side_angstrom": 10.391, "positions_angstrom": {"Al": [[1.596, 3.649, 9.38], [10.081, 1.442, 8.726], [3.22, 3.353, 6.484]], "La": [[3.5, 7.425, 8.276], [5.28, 5.323, 3.439]], "O": [[8.222, 8.572, 1.394], [3.175, 4.08, 10.001], [1.615, 6.836, 0.434], [7.11, 9.843, 7.271], [10.371, 4.456, 2.499], [7.978, 4.244, 1.678], [5.966, 2.881, 3.76], [9.967, 7.525, 9.012], [6.712, 7.076, 2.724], [0.007, 0.557, 4.375], [6.517, 0.359, 0.614], [1.447, 8.272, 4.505], [1.285, 1.894, 9.434], [3.088, 1.623, 6.261], [8.059, 7.256, 7.226], [8.348, 8.798, 4.265], [7.195, 1.967, 5.995], [4.486, 5.671, 7.13], [8.189, 6.05, 9.787], [10.223, 9.009, 6.804], [0.194, 4.466, 9.922], [3.952, 0.908, 1.394], [5.901, 7.962, 5.958], [3.772, 9.295, 6.609], [1.805, 4.023, 7.493], [10.209, 1.256, 7.019], [0.752, 5.238, 5.26], [8.711, 1.998, 9.668], [3.135, 6.191, 2.537], [4.392, 0.542, 9.274], [4.823, 3.165, 7.26], [8.447, 3.652, 4.267], [5.429, 2.698, 0.111], [5.5, 5.166, 0.684], [3.914, 3.669, 2.148], [3.453, 3.911, 4.839], [4.088, 8.186, 4.126], [2.713, 0.005, 4.002], [9.87, 10.1, 9.319], [6.401, 4.554, 5.616], [4.149, 7.573, 0.343], [5.337, 0.095, 4.959], [9.734, 5.369, 7.438], [9.402, 6.874, 3.024], [9.345, 2.016, 2.46], [1.634, 2.295, 3.152], [5.976, 7.894, 8.688], [1.568, 6.703, 7.229], [0.542, 0.299, 1.651], [1.756, 9.223, 8.693], [6.83, 4.612, 8.179], [2.543, 8.696, 2.0]], "Si": [[0.407, 1.255, 2.97], [0.909, 5.298, 6.874], [4.413, 3.943, 0.623], [2.654, 8.844, 3.618], [5.66, 4.588, 7.123], [7.032, 3.163, 4.937], [0.18, 8.914, 8.411], [4.798, 9.012, 5.344], [8.134, 7.902, 2.904], [9.008, 3.63, 2.73], [2.885, 7.222, 1.304], [5.123, 1.04, 0.254], [8.911, 6.436, 8.362], [6.755, 8.265, 7.328]], "Y": [[1.907, 4.488, 3.426], [6.348, 7.261, 0.404], [2.209, 0.169, 0.157], [8.633, 0.274, 5.789], [8.673, 0.314, 0.787], [10.062, 7.335, 5.117], [7.506, 3.772, 10.005], [1.603, 0.07, 6.0], [10.049, 6.028, 0.857], [3.971, 1.783, 3.586], [5.155, 0.934, 7.114]]}}, "run_times": ["a learned potential's quench at 7 K/ps in LAMMPS, 4 melts to a run, 4 runs (399 to 404 atoms): 2,206 to 2,226 s each on 4 vCPUs (AMD EPYC).", "a learned potential's quench of 6 small cells in LAMMPS (79 atoms): 130 s on 4 vCPUs (AMD EPYC).", "r²SCAN relaxation, 6 runs (79 to 82 atoms): 41 to 88 s each on 16 vCPUs (Intel Xeon).", "r²SCAN single point, 6 runs (79 to 82 atoms): 11 to 23 s each on 16 vCPUs (Intel Xeon).", "HSE06 single point, 6 runs (79 to 82 atoms): 31 to 44 s each on 16 vCPUs (Intel Xeon)."]}